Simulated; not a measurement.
{"formula": "LuInO3", "space_group": "Pnma", "property": "Bader charges", "method": {"name": "r²SCAN, with Bader's analysis of the density", "program": "our DFT code", "known_error": "In our tests on over 100 crystals, our DFT code's and VASP's mean charges of an element differed by 0.01 e in the median, and by about 0.3 e at most, in perchlorates, where our DFT code's match a calculation with all the electrons."}, "notes": ["A Bader charge is not an oxidation state: in a salt it's usually smaller, and in an alloy it also counts how the atoms share the space.", "Our own script averages the atoms' charges, and gives any maximum of the density on a bond between two like atoms of a non-metal or metalloid to those atoms.", "The remaining notes are on the crystal's structure and ground state.", "The gap in r²SCAN is typically 20 to 30% too narrow, by our tests."], "structure": {"cell": {"a": 5.719, "b": 8.158, "c": 5.402}, "sites": [["Lu", "4c", 0.0637, 0.25, 0.4744], ["In", "4a", 0, 0, 0], ["O", "4c", 0.4237, 0.25, 0.6518], ["O", "8d", 0.1907, 0.5799, 0.687]], "relaxed_in": "r²SCAN", "starting_structure": "a guess, made by putting other elements into a known structure and scaling its cell"}, "values": {"mean_charges_e": {"Lu": 2.2, "In": 1.95, "O": -1.38}, "mean_basin_volumes_Å3": {"Lu": 12.2, "In": 11.2, "O": 13.2}}, "ground_state": {"method": "r²SCAN", "program": "our DFT code", "energy_above_hull_meV_per_atom": 77, "magnetic_order": "none"}, "notes_on_the_results": {"notes": ["The remaining notes are on the crystal's structure and ground state.", "Another structure of this formula, one built by analogy in space group P6_3cm, lies 44 meV per atom below the crystal."]}, "run_times": {"this_property": ["Our DFT code, r²SCAN single point with Bader charges (20 atoms, 150 k-points): 29 s on 4 vCPUs (AMD EPYC)."]}}